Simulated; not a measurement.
{"formula": "Re3HS4", "space_group": "C2/m", "property": "band gap", "method": {"name": "HSE06, without phonons or spin–orbit coupling, but for the values that name the coupling", "program": "dft", "known_error": "In our tests on 150 semiconductors to which it gave 1 to 4 eV, HSE06 missed the measured gap by 0.3 eV on average, and was up to about 1 eV too narrow in ionic ones."}, "notes": ["The change that spin–orbit coupling makes to the gap is from HSE06 made self-consistent with it.", "In our tests on 16 gaps under 4 eV, HSE06 with the coupling was 0.2 eV narrower than measured on average, and it can be 1 eV narrower in an ionic crystal.", "Coordinates of k are in the reciprocal axes of the conventional cell."], "structure": {"cell": {"a": 10.126, "b": 10.364, "c": 6.4, "beta": 111.24}, "sites": [["Re", "4i", 0.0731, 0, 0.3071], ["Re", "8j", 0.1265, 0.1257, 0.9975], ["H", "4e", 0.25, 0.25, 0], ["S", "4i", 0.1823, 0, 0.7247], ["S", "4i", 0.3021, 0, 0.2786], ["S", "8j", 0.0679, 0.2319, 0.2833]], "relaxed_in": "r²SCAN", "starting_structure": "a guess, made by putting other elements into another crystal's structure, and relaxing or resizing it with learned potentials"}, "values": {"band_gap_eV": 1.96, "gap_type": "indirect", "valence_top_at": "zone-boundary point k = (0, 1, 0)", "conduction_bottom_at": "zone-boundary point k = (0, 0, 0.5)", "least_direct_gap_eV": 2.29, "least_direct_gap_at": "zone-boundary point k = (0, 1, 0)", "band_gap_with_spin_orbit_eV": 1.8, "least_direct_gap_with_spin_orbit_eV": 2.15}, "ground_state": {"method": "r²SCAN", "program": "dft", "energy_above_hull_meV_per_atom": 0, "band_gap_eV": 1.38, "band_gap_with_spin_orbit_eV": 1.24, "magnetic_order": "none"}, "run_times": {"this_property": ["HSE06 single point with band energies, 2 runs (16 atoms): 10 s (12 k-points, bands at 1 k-point) and 42 s (60 k-points, bands at 6 k-points) on 16 vCPUs.", "HSE06+SOC single point with band energies (16 atoms, 12 k-points, bands at 1 k-point): 44 s on 16 vCPUs (AMD EPYC).", "Together these used 26 vCPU-minutes."]}}